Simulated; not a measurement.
{"reaction": "Nb(CH3)Cl4 + Al(CH3)3 → Nb(CH3)2Cl3 + Al(CH3)2Cl", "what": "Exchange of ligands in the gas: Cl on Nb changes places with CH3 on the Al of Al(CH3)3.", "about": "One reaction of two uncharged molecules in the gas. The first is a precursor for atomic layer or chemical vapour deposition, a fragment of one or the product of its earlier exchanges, and the other a co-reactant, etchant, by-product or radical that it may meet. Such reactions run where doses overlap, and are only analogues of those on a surface. The reaction was listed by rule, so the same pair may react faster in another way, and its molecules may never have been made. Each is taken as a monomer, though some, such as BH3 and many of Al's, dimerise. Formulas show which atoms are joined, and no multiple bonds.", "method": {"program": "PySCF 2.15.1, in Gaussian basis sets with density fitting. Elements beyond Kr have scalar-relativistic core potentials, and lighter ones no relativity.", "search": "The learned potential OrbMol-v2 searched each molecule's shapes, conformers and spins. It sought the path from random guesses with the bonds half made, and by drawing the free molecules together, and followed each saddle down on both sides. Isomers of one complex are taken to interconvert freely.", "structures": "The lowest few forms of each molecule and the lowest path's saddles were relaxed in ωB97X-D3(BJ), in def2-TZVP with def2-SVP on C and H. So were that path's intermediates, and the reactants' complex and the deepest one where the potential binds them by over 34 kJ/mol, in one whole spin. That functional also gave the harmonic vibrations (by finite differences), the dipoles, the Mayer bond orders and the Hirshfeld charges, whose free atoms are spherical, spin-restricted Hartree–Fock ones.", "energies": "Single points on those structures in def2-TZVPD, with no counterpoise correction. ωB97M-V is the main method, and each molecule has the spin that is lowest in it. Open shells are unrestricted, and so is a singlet saddle, pair's complex or molecule with a partly filled d shell, where ωB97X-D3(BJ) finds that lower. Those states were tested for stability only in that functional, from which the others start. The d⁰ molecules of Cr, Ru and Os were tested too, unless a doubt says otherwise, but are taken as open shells only where all four functionals prefer that by 8 kJ/mol or more, since exact exchange favours it. Other singlet molecules are restricted and untested. r²SCAN has no exact exchange, and usually puts barriers too low. Spin–orbit coupling is left out, but for the levels of free O, OH and halogen atoms, which are from separate first-order PBE0 runs in our DFT code.", "CCSD(T)": "On restricted Hartree–Fock orbitals with a frozen core, in def2-TZVPP, plus MP2's change on going to def2-QZVPP. It isn't extrapolated to a complete basis. Transition metals' outer s and p shells, and the d shells of Ga to Br and In to I, are correlated in these valence bases with no counterpoise correction, which overbinds their saddles and complexes (by up to 26 kJ/mol, or 39%, in a few tests in MP2).", "thermal_terms": "Ideal gases at 1 bar, of rigid rotors with unscaled harmonic vibrations, each in one conformer. The entropy of modes under about 100 cm⁻¹ is damped by Grimme's formula. All the methods share these terms.", "rates": "Transition-state theory from the free reactants over each saddle, with Eckart's tunnelling. That is in series with their meeting, as hard spheres 5 Å across, and with the products' parting, by detailed balance with such a meeting (or for a single product, with its falling apart at kT/h). They're forward rates, in the limit of high pressure, with any complex in a steady state. An error of 10 kJ/mol changes one eightfold at 300 °C. The shared entropies' error can be tenfold too, and isn't in the spread."}, "known_errors": ["Against measurements on small molecules, ωB97M-V missed three of our five marks. Its reaction enthalpies are off by 7 kJ/mol on average (8%) in 27 cases with no transition metal, which passed, and by 20 (24%) in 14 with one, which missed. Its 16 rates of abstraction are off threefold on average, which passed. Its 12 other rates are off twentyfold, and their changes between like cases by 106%, which missed. The worst are its only two of transition metals: Ti(NMe2)4 with NH3 is ten million times too slow, for no known reason, and Fe(CO)4 with H2, which changes spin, 20,000 times too fast. Its 20 activation energies are off by 7 kJ/mol (42%), which missed. In that order CCSD(T), which lacks that Ti case, is off by 6%, 16%, elevenfold, eightfold and 21%. Four more cases have no calculated rate. Nearly all the rates are of silanes and germanes, and none is of Mo, W, Ru, Rh or Ir, nor of an exchange between centres, a silylation, an addition to an oxo or a transfer of O.", "In 47 random cases with a rate, most of them small, a separate search from other random starts gave one over ten times higher in 1 (2%), by 300,000 times, and over ten times lower in 2.", "DFT refines only the potential's lowest saddle for a stage, unless that fails. "], "molecules": {"Nb(CH3)Cl4": {"spin": "singlet", "reacting_bonds": ["Nb–Cl 2.26 Å, order 1.13"], "charges_e": ["Nb +0.75"], "dipole_D": 1.37, "symmetry_number": 2}, "Al(CH3)3": {"spin": "singlet", "reacting_bonds": ["Al–C 1.96 Å, order 1.05"], "dipole_D": 0.01, "symmetry_number": 6}, "Nb(CH3)2Cl3": {"spin": "singlet", "reacting_bonds": ["Nb–C 2.13 Å, order 1.14"], "charges_e": ["Nb +0.77"], "dipole_D": 1.33, "symmetry_number": 2}, "Al(CH3)2Cl": {"spin": "singlet", "reacting_bonds": ["Al–Cl 2.11 Å, order 1.14"], "charges_e": ["Al +0.58"], "dipole_D": 2.18, "symmetry_number": 2}}, "reaction_enthalpy_at_298_K_kJ_mol": {"ωB97M-V": -47.0, "PW6B95-D3(BJ)": -40.4, "PBE0-D3(BJ)": -40.8, "r²SCAN-D4": -38.1, "CCSD(T)": -44.8, "range": "8.9 kJ/mol, 21% of their mean size", "signs": "agree"}, "of_which_zero_point_kJ_mol": 2.7, "reaction_entropy_at_298_K_J_mol_K": 0.7, "ωB97M-V_reaction_free_energy_at_1_bar_kJ_mol": {"100 °C": -47.8, "200 °C": -48.7, "300 °C": -49.7, "400 °C": -50.8}, "paths": [{"whole_spin": "singlet", "tries": 64, "path": "The lowest found. A lower one may exist.", "stages": [{"no_saddle_in_DFT": "On the potential the free reactants can fall together into an intermediate with both the old and the new bonds with no barrier. ωB97X-D3(BJ) single points at 21 places on that approach, from +3 to -82 kJ/mol over those molecules in their lowest spins, rise by 8 kJ/mol, so there may be a barrier of up to about that, but a search from their top found no saddle of this reaction."}, {"no_barrier": "On the potential the free products can fall together into an intermediate with both the old and the new bonds with no barrier. ωB97X-D3(BJ) single points at 14 places on that approach, from +3 to -34 kJ/mol over those molecules in their lowest spins, show none over 4 kJ/mol, though one between two of them wouldn't show, and that functional and basis tend to bind more than ωB97M-V does."}], "lowest_complexes_found": [{"what": "the products' complex", "enthalpy_over_the_free_reactants_at_298_K_kJ_mol": {"ωB97M-V": -116.7, "PW6B95-D3(BJ)": -115.0, "PBE0-D3(BJ)": -107.6, "r²SCAN-D4": -98.7, "range": "18.0 kJ/mol, 16% of their mean size", "signs": "agree"}, "entropy_at_298_K_J_mol_K": -201.6, "parting": ["Nb–Cl 2.60 Å, order 0.59", "Al–C 3.51 Å, order 0.00"], "forming": ["Nb–C 2.13 Å, order 1.17", "Al–Cl 2.28 Å, order 0.62"], "other_bonds_between_the_two": ["Cl–Al 2.29 Å, order 0.62"], "charge_on_the_first_reactants_atoms_e": 0.07}, {"what": "an intermediate with both the old and the new bonds", "enthalpy_over_the_free_reactants_at_298_K_kJ_mol": {"ωB97M-V": -52.8, "PW6B95-D3(BJ)": -54.6, "PBE0-D3(BJ)": -51.3, "r²SCAN-D4": -47.1, "range": "7.5 kJ/mol, 15% of their mean size", "signs": "agree"}, "entropy_at_298_K_J_mol_K": -195.6, "parting": ["Nb–Cl 2.66 Å, order 0.48", "Al–C 2.19 Å, order 0.40"], "forming": ["Nb–C 2.31 Å, order 0.80", "Al–Cl 2.21 Å, order 0.69"], "other_bonds_between_the_two": ["Nb–H 2.24 Å, order 0.14"], "charge_on_the_first_reactants_atoms_e": 0.04}, {"what": "the reactants' complex", "enthalpy_over_the_free_reactants_at_298_K_kJ_mol": {"ωB97M-V": -29.4, "PW6B95-D3(BJ)": -31.8, "PBE0-D3(BJ)": -30.0, "r²SCAN-D4": -27.9, "range": "3.9 kJ/mol, 13% of their mean size", "signs": "agree"}, "entropy_at_298_K_J_mol_K": -159.0, "parting": ["Nb–Cl 2.37 Å, order 0.93", "Al–C 1.97 Å, order 1.05"], "forming": ["Nb–C 3.99 Å, order 0.00", "Al–Cl 2.61 Å, order 0.25"], "charge_on_the_first_reactants_atoms_e": 0.23}]}], "rates": {"no_saddle": "The methods enter only by the reaction's free energy, so their agreement says nothing of the rate's error.", "°C": [100, 200, 300, 400], "log10_rate_constant_cm3_per_molecule_and_s": {"hard spheres": [-9.5, -9.5, -9.4, -9.4]}, "ωB97M-V_log10_chance_per_collision": [0.0, 0.0, 0.0, 0.0], "ωB97M-V_limited_at_300_°C_by": "the reactants' meeting, so this is only a ceiling, and the need to line up can make the real rate far lower"}, "doubts": ["Some of these results are doubtful; see the notes after them."], "notes_on_the_results": {"doubts": ["A stage of the singlet path has no saddle in DFT, and its rate takes that stage to be no bottleneck."]}, "run_times": ["search over shapes, conformers and spins, with the learned potential OrbMol-v2, 4 runs (9 to 13 atoms): 26 to 28 s each on 4 vCPUs (AMD EPYC).", "ωB97X-D3(BJ) relaxations and vibrations, and single points in four functionals, in PySCF, 2 runs (9 to 12 atoms): 597 to 825 s each on 8 vCPUs (AMD EPYC).", "ωB97X-D3(BJ) relaxations and vibrations, and single points in four functionals, in PySCF, 2 runs (10 to 13 atoms): 141 to 320 s each on 4 vCPUs (AMD EPYC).", "search for a reaction's path, with the learned potential OrbMol-v2 (22 atoms): 500 s on 16 vCPUs (AMD EPYC).", "ωB97X-D3(BJ) single points along a path, and a saddle search from its top, in PySCF (22 atoms): 17,067 s on 16 vCPUs (AMD EPYC).", "ωB97X-D3(BJ) single points along a path, in PySCF (22 atoms): 543 s on 16 vCPUs (AMD EPYC).", "ωB97X-D3(BJ) relaxation of a complex, its vibrations, and single points in four functionals, in PySCF, 3 runs (22 atoms): 2,384 to 4,313 s each on 16 vCPUs (AMD EPYC, Intel Xeon).", "CCSD(T) in a triple-zeta basis, and MP2 in that and a quadruple-zeta one, in PySCF, 2 runs (9 to 12 atoms): 962 to 1,264 s each on 16 vCPUs (AMD EPYC).", "CCSD(T) in a triple-zeta basis, and MP2 in that and a quadruple-zeta one, in PySCF, 2 runs (10 to 13 atoms): 167 to 398 s each on 8 vCPUs (AMD EPYC)."]}